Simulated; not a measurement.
{"formula": "NbTcS4", "space_group": "Pm", "property": "effective masses", "method": {"name": "r²SCAN+rVV10 without spin–orbit coupling or phonons, as the bare bands' conductivity masses, averaged over each edge's carriers at 300 K", "program": "The DFT code and BoltzTraP2 26.3.1"}, "notes": ["The layers lie in the ab plane.", "A carrier's mass is the harmonic mean over directions.", "The distance to the next band is the least at one k-point, among the states within 0.1 eV of the edge.", "Coordinates of k are in the reciprocal axes of the conventional cell."], "caution": "Some of these results are doubtful; see the notes after them.", "values": {"electron_mass_mₑ": 3.4, "electron_masses_by_direction_mₑ": {"along b": 1.8, "at 2° from a": 3.7, "at 2° from the normal to the ab plane": 37}, "electron_mass_within_layers_mₑ": 2.4, "electron_density_of_states_mass_mₑ": 8.8, "effective_density_of_conduction_states_at_300_K_per_cm3": 6.6e+20, "conduction_bottom_at": "zone-boundary point k = (0, 0.5, 0)", "distance_to_the_next_conduction_band_eV": 1.05, "hole_mass_mₑ": 0.93, "hole_masses_by_direction_mₑ": {"at 9° from a": 0.66, "along b": 0.88, "at 9° from the normal to the ab plane": 1.7}, "hole_mass_within_layers_mₑ": 0.76, "hole_density_of_states_mass_mₑ": 1.0, "effective_density_of_valence_states_at_300_K_per_cm3": 2.5e+19, "valence_top_at": "zone-boundary point k = (0, 0, 0.5)", "distance_to_the_next_valence_band_eV": 1.23}, "structure": {"cell": {"a": 5.549, "b": 3.209, "c": 6.458, "beta": 107.12}, "sites": [["Nb", "1a", 0, 0, 0], ["Tc", "1b", 0.502, 0.5, 0.0002], ["S", "1a", 0.255, 0, 0.7515], ["S", "1a", 0.4249, 0, 0.2482], ["S", "1b", 0.7364, 0.5, 0.744], ["S", "1b", 0.9122, 0.5, 0.257]], "relaxed_in": "r²SCAN+rVV10", "starting_structure": "a guess, made by putting other elements into another crystal's structure, and relaxing or resizing it with learned potentials"}, "ground_state": {"method": "r²SCAN+rVV10", "program": "dft", "energy_above_hull_meV_per_atom": 0, "magnetic_order": "none"}, "notes_on_the_results": {"notes": ["HSE06 puts the conduction bottom near k = (0, 0.4, 0), so the electrons' masses may differ from these.", "The gap of these bands, 0.45 eV, is well under HSE06's with spin–orbit coupling, 0.93, so their edges may be other states than the real ones, or have other shapes.", "The remaining notes are on the crystal's structure and ground state.", "In r²SCAN+rVV10, a gap as narrow as this crystal's is often half the real one, or less."], "on_the_method": {"known_error": "We have no test on bands as narrow as its electrons', whose masses depend strongly on the functional, and whose real carriers often hop as small polarons."}}, "run_times": {"this_property": ["r²SCAN+rVV10 single point with band energies, 2 runs (6 atoms, 200 k-points): 5 s (bands at 1 k-point) and 8 s (bands at 140 k-points) on 4 vCPUs (AMD EPYC).", "r²SCAN+rVV10 single point with band energies, 4 runs (6 atoms, 200 k-points): from 6 s (bands at 291 k-points) to 13 s (bands at 320 k-points) on 16 vCPUs (AMD EPYC), summing to 35 s.", "BoltzTraP2, band interpolation and Boltzmann transport (6 atoms, 2 bands, 651 irreducible k-points): 8 s on 4 vCPUs (Intel Xeon).", "Together these used 11 vCPU-minutes."]}}